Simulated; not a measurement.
{"material": "C2/m Y₂Si₂O₇(110) on P6₃/mmc InSe(0001)", "family": "junctions of semiconductors and insulators", "design": {"substrate": "InSe", "film": "Y2Si2O7", "fit": 1}, "method": "One abrupt interface between two stoichiometric slabs in vacuum, at 0 K, with the film strained to the substrate. Indices are on the axes of each space group's standard setting. Each crystal was relaxed beforehand in r²SCAN+rVV10 in VASP. The learned potential PET-MAD ranked its faces and endings, and with D3 chose the arrangement, and but for magnetic metals and some other magnets set the film's thinning and inner displacements and each slab's far face, which DFT holds as they are. r²SCAN+rVV10 in our DFT code (PAW, 480 eV, dipole correction) relaxed up to 6 Å on each side of the interface, and the same atoms of each slab alone, for up to three pairs of endings. The values are those of the pair with the highest work of separation less the cost of its two cuts, which is the potential's less what the bare slabs gain in DFT. Band edges are those of the unstrained bulk crystals in HSE06, plus any spin–orbit shift from r²SCAN in VASP, lined up by the atoms' potentials in each slab's middle, and followed to the interface along any field there.", "check_against_measurements": {"summary": "The valence offsets were compared with published measurements on 103 pairs, whatever face was measured, and the conduction offsets on 40, many of them derived from measured gaps. They were 0.91 and 0.93 eV off (root mean square). Half of the valence offsets were within 0.38 eV, but 19 missed by over 1 eV, and the worst by 3.9 eV. Sorted afterwards, those with a face that is said to be made neutral by a partly filled plane, or with a warning of a field, did no better than predicting no change, and those with a gap of over 6 eV were about 1.2 eV off. The work and the dipole are unchecked. About a fifth of the library was added after this comparison: most of its magnets, ordered alloys and semimetals, every crystal of over 24 atoms, and those with Pr, Nd or a noble gas.", "properties": {"valence offset": {"bar": "missed, with a mean error in a change of 0.92 eV, against a bar of 0.35 and 1.76 for predicting no change", "least_change_taken_as_resolved": "0.95 eV"}, "conduction offset": {"bar": "missed, with a mean error in a change of 0.70 eV, against a bar of 0.35 and 1.42 for predicting no change", "least_change_taken_as_resolved": "0.95 eV"}}}, "warnings": ["Nothing tests how far the two crystals would react in time, or whether this interface could be grown. Other faces, endings or oxygen contents can give very different values."], "substrate": {"formula": "InSe", "space_group": "P6_3/mmc", "lattice_lengths_A": [4.026, 4.026, 16.911], "face": "(0001)", "cells_in_the_ending": 1, "outer_planes_before_relaxing": "Se, In at 1.3 Å", "on_the_relaxed_bare_face": "each element's outermost atom lies at a depth of 0.0 Å for Se and 1.3 Å for In", "hse06_gap_eV": 1.12, "r2scan_rvv10_gap_without_spin_orbit_coupling_eV": 0.81, "spin_orbit_coupling_included": true, "bare_ionisation_energy_eV": 5.69, "bare_electron_affinity_eV": 4.57}, "film": {"formula": "Y2Si2O7", "space_group": "C2/m", "lattice_lengths_A": [6.876, 8.965, 4.718], "face": "(110)", "cells_in_the_ending": 1, "outer_planes_before_relaxing": "O₂, Y at 0.4 Å, Si at 0.9 Å, O at 1.6 Å", "on_the_relaxed_bare_face": "each element's outermost atom lies at a depth of 0.0 Å for O, 0.5 Å for Y and 0.9 Å for Si", "note": "The lattice lengths are the unstrained crystal's, and the bare levels the strained film's.", "hse06_gap_eV": 6.62, "r2scan_rvv10_gap_without_spin_orbit_coupling_eV": 5.37, "spin_orbit_coupling_included": true, "bare_ionisation_energy_eV": 7.75, "bare_electron_affinity_eV": 1.13}, "fit": "3 cells of Y₂Si₂O₇(110) on 6 of InSe(0001), with [1-1-2] along [11-20], in 84.2 Å² and 204 atoms; the film is strained by +3.5% and +2.5% in the plane and −2.6% along its normal", "values": {"valence_offset_eV": -1.82, "conduction_offset_eV": 3.67, "work_of_separation_J_per_m2": 0.37, "shortest_distance_across_A": 2.98, "interface_dipole_eV": 0.23, "alignment": "straddling (type I), with the lower conduction edge in InSe and the higher valence edge in InSe"}, "standard_errors": {}, "definitions": {"valence_offset_eV": "The film's valence edge less the substrate's.", "conduction_offset_eV": "The film's conduction edge less the substrate's.", "work_of_separation_J_per_m2": "The energy to part the interface into two relaxed slabs, with the film still strained.", "shortest_distance_across_A": "The shortest distance between an atom of the substrate and one of the film.", "interface_dipole_eV": "How far joining raises the film's levels against the substrate's, from where a common vacuum level puts them."}, "search": ["the learned potential PET-MAD, with D3's dispersion, relaxed 32 placings, and has a work of separation of 0.42 J/m² for this one", "InSe ends, before relaxing and in one cell of its face, in Se, In at 1.3 Å", "Y₂Si₂O₇ ends, before relaxing and in one cell of its face, in O₂, Y at 0.4 Å, Si at 0.9 Å, O at 1.6 Å"], "other_endings": [], "bonding": "shortest distance across 2.98 Å (O–Se, the film's atom first); contacts within 1.17 times their covalent radii and 0.7 Å of both atoms' shortest: Y–Se 3.6 per nm² at 3.13–3.41 Å", "structure": {"cell_A": [[-8.051, 0.0, 0.0], [2.013, -10.459, 0.0], [0.0, 0.0, 57.6]], "symbols": "Se In In Se Se In In Se Se In In Se Se In In Se Se In In Se Se In In Se Se In In Se Se In In Se Se In In Se Se In In Se Se In In Se Se In In Se Se In In Se Se In In Se Se In In Se Se In In Se Se In In Se Se In In Se O O Y Si O O O Si Y O O O O Y Si O O O Si Y O O O O Y Si O O O Si Y O O O O Y Si O O O Si Y O O O O Y Si O O O Si Y O O O O Y Si O O O Si Y O O O O Y Si O O O Si Y O O O O Y Si O O O Si Y O O O O Y Si O O O Si Y O O O O Y Si O O O Si Y O O O O Y Si O O O Si Y O O O O Y Si O O O Si Y O O", "substrate_atoms": 72, "positions_from_the_learned_potential_A": [[-4.02, -4.64, 6.51], [-2.01, -5.8, 7.78], [-2.01, -5.81, 10.57], [-4.03, -4.65, 11.84], [-2.01, -5.81, 14.97], [-4.03, -4.65, 16.24], [-4.03, -4.65, 19.03], [-2.01, -5.81, 20.3], [-4.03, -4.65, 23.43], [-2.02, -5.81, 24.68], [-1.95, -5.82, 27.46], [-4.03, -4.69, 28.7], [-6.03, -1.16, 6.51], [-4.02, -2.32, 7.78], [-4.03, -2.32, 10.57], [-6.04, -1.16, 11.84], [-4.03, -2.32, 14.97], [-6.04, -1.16, 16.24], [-6.04, -1.16, 19.03], [-4.03, -2.32, 20.3], [-6.04, -1.16, 23.43], [-4.03, -2.31, 24.72], [-4.03, -2.31, 27.57], [-6.08, -1.19, 28.84], [0.01, -4.64, 6.51], [-6.03, -5.8, 7.78], [-6.04, -5.81, 10.57], [-0.0, -4.65, 11.84], [-6.04, -5.81, 14.97], [-0.0, -4.65, 16.24], [-0.0, -4.65, 19.03], [-6.04, -5.81, 20.3], [-0.0, -4.65, 23.43], [-6.03, -5.81, 24.66], [-6.05, -5.89, 27.41], [0.06, -4.7, 28.7], [-2.01, -1.16, 6.51], [0.01, -2.32, 7.78], [-0.0, -2.32, 10.57], [-2.01, -1.16, 11.84], [-0.0, -2.32, 14.97], [-2.01, -1.16, 16.24], [-2.01, -1.16, 19.03], [-0.0, -2.32, 20.3], [-2.01, -1.16, 23.43], [0.0, -2.32, 24.69], [0.04, -2.38, 27.47], [-1.93, -1.2, 28.79], [-2.01, -8.13, 6.51], [0.01, -9.29, 7.78], [-0.0, -9.3, 10.57], [-2.01, -8.13, 11.84], [-0.0, -9.3, 14.97], [-2.01, -8.13, 16.24], [-2.01, -8.13, 19.03], [-0.0, -9.3, 20.3], [-2.01, -8.13, 23.43], [-0.0, -9.3, 24.68], [0.03, -9.36, 27.46], [-2.03, -8.16, 28.67], [-6.03, -8.13, 6.51], [-4.02, -9.29, 7.78], [-4.03, -9.3, 10.57], [-6.04, -8.13, 11.84], [-4.03, -9.3, 14.97], [-6.04, -8.13, 16.24], [-6.04, -8.13, 19.03], [-4.03, -9.3, 20.3], [-6.04, -8.13, 23.43], [-4.03, -9.3, 24.7], [-4.12, -9.36, 27.52], [-6.1, -8.14, 28.75], [-4.86, -1.85, 50.86], [-0.79, -1.14, 51.09], [-0.76, -3.27, 50.56], [-5.34, -3.26, 50.21], [-6.88, -3.13, 49.52], [-4.29, -3.57, 48.96], [-1.6, -3.05, 48.6], [-4.43, -10.18, 47.9], [0.52, -3.02, 47.38], [-0.07, -5.28, 47.14], [-6.46, -1.03, 46.91], [-5.95, -3.61, 45.83], [-1.0, -2.85, 45.76], [-4.88, -1.59, 45.43], [-6.04, -4.98, 44.93], [0.53, -5.07, 44.23], [-0.17, -1.39, 43.79], [-5.56, -1.21, 43.35], [-7.05, -1.29, 42.65], [-0.16, -4.68, 42.15], [-4.04, -3.42, 41.82], [-7.14, -2.67, 41.75], [-6.63, -5.24, 40.59], [-1.68, -4.48, 40.51], [-5.55, -3.22, 40.19], [-2.02, -3.12, 39.68], [-4.84, -10.18, 38.98], [-0.84, -3.03, 38.55], [-6.24, -2.84, 38.11], [0.33, -2.93, 37.41], [-4.18, -2.83, 36.9], [-0.01, -1.57, 36.57], [0.24, -4.3, 36.5], [-2.61, -3.38, 35.45], [-5.66, -2.63, 35.19], [-6.22, -4.89, 34.94], [-5.99, -1.22, 34.43], [-7.47, -1.36, 33.72], [-1.37, -4.32, 33.46], [-6.85, -4.75, 32.8], [-0.36, -4.62, 32.18], [-0.26, -1.12, 31.72], [-0.27, -3.26, 31.3], [-4.2, -2.53, 31.49], [-1.5, -5.34, 50.86], [-5.48, -4.63, 51.09], [-5.46, -6.75, 50.56], [-1.99, -6.75, 50.21], [-3.52, -6.62, 49.52], [-0.93, -7.05, 48.96], [-6.3, -6.54, 48.6], [-3.09, -3.21, 47.9], [-4.18, -6.51, 47.38], [-4.76, -8.77, 47.14], [-3.11, -4.52, 46.91], [-2.6, -7.09, 45.83], [-5.7, -6.34, 45.76], [-1.53, -5.08, 45.43], [-2.69, -8.46, 44.93], [-4.17, -8.55, 44.23], [-4.87, -4.88, 43.79], [-2.21, -4.69, 43.35], [-3.69, -4.78, 42.65], [-4.85, -8.17, 42.15], [-0.68, -6.91, 41.82], [-3.78, -6.15, 41.75], [-3.27, -8.72, 40.59], [-6.37, -7.97, 40.51], [-2.2, -6.71, 40.19], [-6.72, -6.61, 39.68], [-3.5, -3.21, 38.98], [-5.54, -6.51, 38.55], [-2.88, -6.33, 38.11], [-4.36, -6.41, 37.41], [-0.83, -6.31, 36.9], [-4.71, -5.06, 36.57], [-4.46, -7.78, 36.5], [0.74, -6.87, 35.43], [-2.3, -6.12, 35.2], [-2.87, -8.38, 34.95], [-2.62, -4.7, 34.45], [-4.08, -4.84, 33.72], [-6.12, -7.81, 33.41], [-3.53, -8.25, 32.85], [-5.06, -8.12, 32.17], [-4.91, -4.62, 31.73], [-4.91, -6.77, 31.27], [-0.88, -6.02, 31.53], [-6.2, -8.83, 50.86], [-2.13, -8.11, 51.09], [-2.1, -10.24, 50.56], [1.37, -10.23, 50.21], [-0.17, -10.11, 49.52], [-7.64, -0.08, 48.96], [-2.95, -10.02, 48.6], [0.27, -6.69, 47.9], [-0.82, -10.0, 47.38], [-3.42, -1.8, 47.14], [0.24, -8.01, 46.91], [-1.26, -0.12, 45.83], [-2.35, -9.82, 45.76], [-6.22, -8.56, 45.43], [-1.35, -1.49, 44.93], [-2.83, -1.58, 44.23], [-1.51, -8.37, 43.79], [1.15, -8.18, 43.35], [-0.34, -8.27, 42.65], [-3.51, -1.2, 42.15], [-5.38, -10.4, 41.82], [-0.43, -9.64, 41.75], [-1.93, -1.75, 40.59], [-5.03, -1.0, 40.51], [1.15, -10.19, 40.19], [-3.36, -10.1, 39.68], [-0.15, -6.7, 38.98], [-2.18, -10.0, 38.55], [0.47, -9.81, 38.11], [-1.01, -9.9, 37.41], [-5.53, -9.8, 36.9], [-1.35, -8.54, 36.57], [-3.11, -0.81, 36.5], [-3.96, -10.37, 35.44], [1.05, -9.6, 35.2], [-1.52, -1.4, 34.93], [0.71, -8.19, 34.44], [-0.76, -8.34, 33.72], [-4.76, -0.85, 33.42], [-2.18, -1.24, 32.81], [-3.73, -1.13, 32.15], [-1.63, -8.09, 31.74], [-1.63, -10.23, 31.26], [-5.53, -9.52, 31.51]], "relaxed_positions_A": [[-4.02, -4.64, 6.51], [-2.01, -5.8, 7.78], [-2.01, -5.81, 10.57], [-4.03, -4.65, 11.84], [-2.01, -5.81, 14.97], [-4.03, -4.65, 16.24], [-4.03, -4.65, 19.03], [-2.01, -5.81, 20.3], [-4.03, -4.65, 23.43], [-2.02, -5.81, 24.68], [-1.96, -5.81, 27.46], [-4.03, -4.68, 28.69], [-6.03, -1.16, 6.51], [-4.02, -2.32, 7.78], [-4.03, -2.32, 10.57], [-6.04, -1.16, 11.84], [-4.03, -2.32, 14.97], [-6.04, -1.16, 16.24], [-6.04, -1.16, 19.03], [-4.03, -2.32, 20.3], [-6.04, -1.16, 23.43], [-4.03, -2.31, 24.73], [-4.04, -2.3, 27.56], [-6.07, -1.17, 28.83], [0.01, -4.64, 6.51], [-6.03, -5.8, 7.78], [-6.04, -5.81, 10.57], [0.0, -4.65, 11.84], [-6.04, -5.81, 14.97], [0.0, -4.65, 16.24], [0.0, -4.65, 19.03], [-6.04, -5.81, 20.3], [0.0, -4.65, 23.43], [-6.03, -5.81, 24.66], [-6.05, -5.87, 27.41], [0.05, -4.68, 28.7], [-2.01, -1.16, 6.51], [0.01, -2.32, 7.78], [0.0, -2.32, 10.57], [-2.01, -1.16, 11.84], [0.0, -2.32, 14.97], [-2.01, -1.16, 16.24], [-2.01, -1.16, 19.03], [0.0, -2.32, 20.3], [-2.01, -1.16, 23.43], [0.0, -2.32, 24.69], [0.04, -2.36, 27.46], [-1.95, -1.18, 28.77], [-2.01, -8.13, 6.51], [0.01, -9.29, 7.78], [0.0, -9.3, 10.57], [-2.01, -8.13, 11.84], [0.0, -9.3, 14.97], [-2.01, -8.13, 16.24], [-2.01, -8.13, 19.03], [0.0, -9.3, 20.3], [-2.01, -8.13, 23.43], [-0.0, -9.3, 24.68], [0.04, -9.34, 27.46], [-2.03, -8.15, 28.65], [-6.03, -8.13, 6.51], [-4.02, -9.29, 7.78], [-4.03, -9.3, 10.57], [-6.04, -8.13, 11.84], [-4.03, -9.3, 14.97], [-6.04, -8.13, 16.24], [-6.04, -8.13, 19.03], [-4.03, -9.3, 20.3], [-6.04, -8.13, 23.43], [-4.03, -9.3, 24.71], [-4.12, -9.34, 27.51], [-6.09, -8.13, 28.75], [-4.86, -1.86, 50.86], [-0.79, -1.14, 51.09], [-0.77, -3.27, 50.55], [-5.35, -3.26, 50.21], [-6.88, -3.14, 49.52], [-4.29, -3.57, 48.96], [-1.61, -3.05, 48.6], [-4.44, -10.18, 47.9], [0.51, -3.03, 47.38], [-0.07, -5.28, 47.14], [-6.47, -1.04, 46.91], [-5.96, -3.61, 45.83], [-1.01, -2.85, 45.76], [-4.89, -1.59, 45.43], [-6.05, -4.98, 44.92], [0.52, -5.07, 44.22], [-0.17, -1.4, 43.79], [-5.57, -1.21, 43.35], [-7.05, -1.3, 42.65], [-0.16, -4.68, 42.14], [-4.04, -3.43, 41.82], [-7.14, -2.67, 41.75], [-6.63, -5.24, 40.58], [-1.68, -4.49, 40.51], [-5.56, -3.22, 40.18], [-2.03, -3.13, 39.68], [-4.85, -10.19, 38.98], [-0.85, -3.03, 38.54], [-6.24, -2.84, 38.1], [0.33, -2.93, 37.41], [-4.19, -2.83, 36.9], [-0.02, -1.57, 36.57], [0.24, -4.3, 36.5], [-2.61, -3.39, 35.45], [-5.66, -2.63, 35.18], [-6.24, -4.89, 34.95], [-5.99, -1.22, 34.43], [-7.46, -1.35, 33.71], [-1.36, -4.31, 33.46], [-6.86, -4.76, 32.8], [-0.36, -4.62, 32.17], [-0.26, -1.11, 31.74], [-0.27, -3.25, 31.29], [-4.2, -2.52, 31.46], [-1.51, -5.34, 50.86], [-5.49, -4.63, 51.09], [-5.46, -6.76, 50.55], [-1.99, -6.75, 50.21], [-3.53, -6.62, 49.52], [-0.94, -7.06, 48.96], [-6.31, -6.54, 48.6], [-3.09, -3.21, 47.9], [-4.18, -6.51, 47.38], [-4.77, -8.77, 47.14], [-3.12, -4.52, 46.91], [-2.6, -7.09, 45.83], [-5.71, -6.34, 45.76], [-1.53, -5.08, 45.43], [-2.7, -8.47, 44.92], [-4.18, -8.55, 44.22], [-4.87, -4.88, 43.79], [-2.21, -4.7, 43.35], [-3.7, -4.78, 42.65], [-4.86, -8.17, 42.14], [-0.69, -6.91, 41.82], [-3.79, -6.15, 41.75], [-3.28, -8.73, 40.58], [-6.38, -7.97, 40.51], [-2.21, -6.71, 40.18], [-6.72, -6.61, 39.68], [-3.51, -3.21, 38.98], [-5.54, -6.51, 38.54], [-2.89, -6.33, 38.1], [-4.37, -6.42, 37.41], [-0.84, -6.32, 36.9], [-4.72, -5.06, 36.57], [-4.46, -7.79, 36.5], [0.74, -6.87, 35.43], [-2.3, -6.12, 35.2], [-2.88, -8.38, 34.96], [-2.61, -4.7, 34.45], [-4.07, -4.84, 33.71], [-6.11, -7.8, 33.41], [-3.53, -8.26, 32.84], [-5.06, -8.11, 32.17], [-4.91, -4.61, 31.74], [-4.92, -6.76, 31.27], [-0.88, -6.0, 31.5], [-6.21, -8.83, 50.86], [-2.14, -8.12, 51.09], [-2.11, -10.24, 50.55], [1.36, -10.24, 50.21], [-0.17, -10.11, 49.52], [-7.65, -0.08, 48.96], [-2.95, -10.02, 48.6], [0.26, -6.7, 47.9], [-0.83, -10.0, 47.38], [-3.43, -1.8, 47.14], [0.24, -8.01, 46.91], [-1.26, -0.12, 45.83], [-2.35, -9.83, 45.76], [-6.23, -8.56, 45.43], [-1.35, -1.49, 44.92], [-2.83, -1.58, 44.22], [-1.52, -8.37, 43.79], [1.14, -8.18, 43.35], [-0.34, -8.27, 42.65], [-3.52, -1.2, 42.14], [-5.38, -10.4, 41.82], [-0.43, -9.64, 41.75], [-1.94, -1.75, 40.58], [-5.04, -1.0, 40.51], [1.15, -10.2, 40.18], [-3.37, -10.1, 39.68], [-0.15, -6.7, 38.98], [-2.19, -10.0, 38.54], [0.47, -9.81, 38.1], [-1.01, -9.9, 37.41], [-5.53, -9.8, 36.9], [-1.36, -8.54, 36.57], [-3.12, -0.81, 36.5], [-3.96, -10.37, 35.43], [1.05, -9.6, 35.19], [-1.54, -1.4, 34.95], [0.72, -8.18, 34.44], [-0.75, -8.33, 33.72], [-4.77, -0.85, 33.41], [-2.19, -1.26, 32.81], [-3.73, -1.13, 32.14], [-1.63, -8.08, 31.75], [-1.62, -10.23, 31.26], [-5.54, -9.51, 31.49]], "largest_force_eV_per_A": 0.056}, "run_times": ["structure search with the learned potential PET-MAD and D3 (204 atoms): 342 s on 16 vCPUs (AMD EPYC).", "r²SCAN+rVV10 potentials and edges of a bulk crystal in our DFT code, 2 runs (8 to 11 atoms): 6 to 8 s each on 16 vCPUs (AMD EPYC, Intel Xeon).", "HSE06 band edges of a bulk crystal in our DFT code, 2 runs (8 to 11 atoms): 8 to 14 s each on 16 vCPUs (AMD EPYC, Intel Xeon).", "r²SCAN+rVV10 relaxation of a slab in our DFT code, 3 runs (72 to 204 atoms): 87 to 745 s each on 16 vCPUs (Intel Xeon).", "r²SCAN+rVV10 single point of a slab in our DFT code, 3 runs (72 to 204 atoms): 82 to 257 s each on 16 vCPUs (Intel Xeon)."]}